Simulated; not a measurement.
{"subject": "Segregation of Pb to the Σ7 (321)[-111] symmetric tilt boundary of Al (fcc)", "series": ["Guests at the Σ7 (321)[-111] symmetric tilt boundary of Al (fcc), in which the guest changes", "Pb at the grain boundaries of Al (fcc), in which the boundary changes", "Pb at the Σ7 (321)[-111] symmetric tilt boundary of fcc metals, in which the host changes"], "method": "Plane-wave PAW r²SCAN, at a cutoff of 330 eV, with no spin–orbit coupling, zero-point energy or entropy. The periodic cell has 208 sites and one guest for every 1.19 nm² of the boundary, 10.2 Å from its images. Its size is fixed, and its second boundary, whose atoms are held, is 14.3 Å away. The learned potential PET-MAD proposed forms at the boundary from 29 starts. r²SCAN relaxed 7 of those forms, mostly the likeliest to be lowest. The perfect crystal, in a cell of 256 sites, was searched likewise. The starts had the guest both on sites and in holes, and an atom that it replaces goes to the perfect crystal. A guest beside a vacancy wasn't tried, and a large one may lie lower there. Relaxations ran to 0.015 eV/Å, looser than the program's default, on 4 k-points with a Gaussian smearing of 0.25 eV. Each energy is a single point on 17 k-points, at a smearing of 0.15 eV, with a search for lower electronic states, extrapolated to no smearing. In those the program solves a few k-points and interpolates to the rest, which isn't its default, and the search's trials take a coarser mesh. The other cells' meshes are about as dense. The other methods are such single points on r²SCAN's lowest structures, scaled to their own volume of Al: PBEsol (300 eV, lengths × 1.0048) and RPBE (300 eV, lengths × 1.0177). Neighbours are an element's atoms up to 1.25 times as far as its nearest. A segregation energy is a form's energy less that of the guest's lowest form in the perfect crystal, so a negative one means that the boundary binds it. Whether the guest would dissolve or precipitate isn't tested.", "known_errors": "In our tests on 14 cases in metals, twice the area moved the lowest segregation energy by 0.04 eV on average (6% of the mean size, and at most 0.20 eV), and the change in the work of separation by 0.05 eV on average (5% of the mean size, and at most 0.39 eV). Harder searches on other potentials found a form over 0.05 eV lower, in the bulk or at the boundary, in none of 40 random cases, and on the faces in 1 of 40.", "lab_check": "This sort missed its lab check, of segregation energies in metals. Differences between guests' enthalpies in one metal were off by 0.43 eV, or 139% of their measured size. The median of three of our higher-energy boundaries stood for a polycrystal. Ours is the lowest site's energy at 0 K, while a measurement is made hot, and averages over many sites.", "clean_boundary": {"method": "r²SCAN", "crystal": "fcc", "sigma": 7, "disorientation_deg": 38.21, "energy_J_m2": 0.642, "excess_volume_A": 0.44, "work_of_separation_J_m2": 1.57, "roomiest_hole_radius_A": 2.24, "roomiest_hole_radius_in_the_bulk_A": 2.0, "repeat_in_coincidence_cells": 1, "found_by": "A search of 1,942 trials on interatomic potentials, ranked by the learned PET-MAD, varied the grains' slide, the boundary's number of atoms and its repeat, at the crystal's composition. r²SCAN relaxed the lowest candidates, and this is the lowest of those that ended soundly, or the simplest that ties with it."}, "in_the_perfect_crystal": [{"form": "in place of Al", "r²SCAN": {"site_without_the_guest": {"neighbours": "12 Al at a mean 2.82 Å", "Voronoi_volume_A3": 15.9}, "guest_to_neighbours_A": {"Al": [2.95, 2.95, 2.95, 2.95, 2.95, 2.95, 2.95, 2.95, 2.95, 2.95, 2.95, 2.95]}, "guest_Voronoi_volume_A3": 18.2, "largest_move_of_the_host_A": 0.13, "guest_Bader_charge_e": -0.99}}], "at_the_boundary": [{"form": "in place of Al, 1.0 Å from the plane (the roomiest site)", "such_places_per_nm2": 3.35, "r²SCAN": {"site_without_the_guest": {"neighbours": "12 Al at a mean 2.96 Å", "Voronoi_volume_A3": 18.7}, "guest_to_neighbours_A": {"Al": [2.96, 2.99, 3.0, 3.02, 3.03, 3.04, 3.04, 3.07, 3.13, 3.31, 3.37, 3.38, 3.59]}, "guest_Voronoi_volume_A3": 21.3, "largest_move_of_the_host_A": 0.26, "guest_Bader_charge_e": -0.39, "segregation_energy_eV": -1.17}}, {"form": "in place of Al, 1.2 Å from the plane", "such_places_per_nm2": 3.35, "r²SCAN": {"site_without_the_guest": {"neighbours": "10 Al at a mean 2.82 Å", "Voronoi_volume_A3": 17.3}, "guest_off_that_site_A": 0.55, "guest_to_neighbours_A": {"Al": [2.86, 2.87, 2.93, 2.94, 2.95, 3.02, 3.03, 3.37, 3.37, 3.39, 3.46, 3.5, 3.54]}, "guest_Voronoi_volume_A3": 21.3, "largest_move_of_the_host_A": 0.55, "guest_Bader_charge_e": -0.54, "segregation_energy_eV": -1.0}}, {"form": "in place of Al, 0.7 Å from the plane", "such_places_per_nm2": 3.35, "r²SCAN": {"site_without_the_guest": {"neighbours": "12 Al at a mean 2.92 Å", "Voronoi_volume_A3": 17.7}, "guest_to_neighbours_A": {"Al": [2.87, 2.87, 2.88, 3.02, 3.05, 3.05, 3.08, 3.13, 3.15, 3.17, 3.19, 3.24]}, "guest_Voronoi_volume_A3": 20.5, "largest_move_of_the_host_A": 0.31, "guest_Bader_charge_e": -0.65, "segregation_energy_eV": -0.85}}, {"form": "in place of Al, 1.8 Å from the plane", "such_places_per_nm2": 3.35, "r²SCAN": {"site_without_the_guest": {"neighbours": "11 Al at a mean 2.82 Å", "Voronoi_volume_A3": 16.6}, "guest_off_that_site_A": 1.11, "guest_to_neighbours_A": {"Al": [2.96, 3.0, 3.01, 3.02, 3.03, 3.05, 3.11, 3.2, 3.25, 3.32, 3.34, 3.37]}, "guest_Voronoi_volume_A3": 22.1, "largest_move_of_the_host_A": 1.4, "guest_Bader_charge_e": -0.34, "segregation_energy_eV": -0.85}}, {"form": "in place of Al, 2.1 Å from the plane", "such_places_per_nm2": 3.35, "r²SCAN": {"site_without_the_guest": {"neighbours": "12 Al at a mean 2.91 Å", "Voronoi_volume_A3": 17.6}, "guest_to_neighbours_A": {"Al": [2.89, 2.91, 2.92, 2.98, 3.04, 3.05, 3.06, 3.08, 3.08, 3.1, 3.24, 3.25, 3.59]}, "guest_Voronoi_volume_A3": 20.1, "largest_move_of_the_host_A": 0.32, "guest_Bader_charge_e": -0.6, "segregation_energy_eV": -0.76}}, {"form": "in place of Al, 0.7 Å from the plane", "such_places_per_nm2": 3.35, "r²SCAN": {"site_without_the_guest": {"neighbours": "11 Al at a mean 2.84 Å", "Voronoi_volume_A3": 16.9}, "guest_to_neighbours_A": {"Al": [2.79, 2.87, 2.91, 2.93, 3.0, 3.01, 3.04, 3.08, 3.08, 3.24, 3.43]}, "guest_Voronoi_volume_A3": 20.7, "largest_move_of_the_host_A": 0.48, "guest_Bader_charge_e": -0.82, "segregation_energy_eV": -0.74}}, {"form": "in place of Al, 3.4 Å from the plane (the tightest site)", "such_places_per_nm2": 3.35, "r²SCAN": {"site_without_the_guest": {"neighbours": "12 Al at a mean 2.82 Å", "Voronoi_volume_A3": 15.9}, "guest_off_that_site_A": 0.38, "guest_to_neighbours_A": {"Al": [2.85, 2.92, 2.94, 3.0, 3.01, 3.01, 3.04, 3.09, 3.1, 3.1, 3.17, 3.19]}, "guest_Voronoi_volume_A3": 20.0, "largest_move_of_the_host_A": 1.35, "guest_Bader_charge_e": -0.64, "segregation_energy_eV": -0.24}}], "lowest_form": {"segregation_energy_eV": {"r²SCAN": -1.17, "PBEsol": -0.98, "RPBE": -1.02}, "agreement": "The methods agree on the sign. In r²SCAN, PBEsol and RPBE the boundary binds the guest. They span 0.19 eV, or 16% of the largest."}, "cohesion": {"method": "The cell is parted at the weakest cut that was found for the clean boundary (others may be as weak) by 13 Å of vacuum, with a dipole correction, and relaxed. The change in the work of separation is the guest's energy on the faces less that in its lowest form at the boundary (Rice and Wang's measure), so a positive one strengthens it and a negative one embrittles it. This is ideal brittle parting, with no plasticity, and it matters only as far as the guest gathers there. r²SCAN relaxed 5 of the potential's forms on the faces.", "lab_check": "This sort passed its lab check, of the sign of a guest's effect on cohesion in metals. Most of those measurements are loose, and the size of the change is unchecked.", "with_the_guest_in_its_lowest_form_on_or_just_under_either_face": {"form": "in place of Al, 0.5 Å beyond the outermost plane of a face", "r²SCAN": {"site_without_the_guest": {"neighbours": "6 Al at a mean 2.76 Å"}, "guest_off_that_site_A": 0.48, "guest_to_neighbours_A": {"Al": [3.0, 3.01, 3.02, 3.08, 3.11, 3.15]}, "largest_move_of_the_host_A": 0.12, "guest_Bader_charge_e": -0.2, "change_in_work_function_eV": -0.11, "segregation_energy_eV": -2.42}, "change_in_work_of_separation_eV_per_guest": {"r²SCAN": -1.25, "PBEsol": -0.98, "RPBE": -1.11}, "at_this_coverage": {"r²SCAN": {"J_m2": -0.17, "percent_of_the_clean_work": -10.7}}, "agreement": "The methods agree on the sign. In r²SCAN, PBEsol and RPBE it lowers the work of separation of the boundary. They span 0.27 eV, or 22% of the largest."}, "with_the_guest_left_where_that_cut_finds_it": {"form": "0.3 Å beyond the outermost plane of a face, with one Al site left empty 1.6 Å away", "r²SCAN": {"site_without_the_guest": {"neighbours": "9 Al at a mean 2.80 Å"}, "guest_off_that_site_A": 1.55, "guest_to_neighbours_A": {"Al": [3.02, 3.04, 3.18, 3.19, 3.21, 3.22, 3.44]}, "largest_move_of_the_host_A": 0.15, "guest_Bader_charge_e": -0.01, "change_in_work_function_eV": -0.08, "segregation_energy_eV": -1.94}, "change_in_work_of_separation_eV_per_guest": {"r²SCAN": -0.77, "PBEsol": -0.55, "RPBE": -0.7}, "at_this_coverage": {"r²SCAN": {"J_m2": -0.1, "percent_of_the_clean_work": -6.6}}, "agreement": "The methods agree on the sign. In r²SCAN, PBEsol and RPBE it lowers the work of this parting, which isn't the easiest. They span 0.22 eV, or 29% of the largest."}}, "structure": {"about": "The lowest form at the boundary, relaxed in r²SCAN, in Å, from the guest outwards. The boundary is normal to z.", "cell": [[9.225, -4.315, 0.0], [9.225, 8.629, 0.0], [0.0, 0.0, 28.639]], "atoms": "Pb 0.00 0.00 0.00; Al -2.63 -1.34 -0.25; Al 2.14 -1.70 1.21; Al 1.78 1.11 -2.15; Al 2.18 1.17 1.74; Al 1.89 -1.80 -1.53; Al -0.19 2.78 1.20; Al -0.33 -3.01 -0.23; Al -2.69 1.46 -0.22; Al -0.51 2.70 -1.51; Al -0.19 -1.90 2.70; Al -2.50 -0.34 2.24; Al -0.18 0.88 3.26; Al -0.57 -1.92 -2.98; Al 2.16 3.00 -0.27; Al -0.56 0.84 -3.63; Al -2.85 -0.34 -2.66; Al -2.50 2.42 2.62; Al -2.48 -3.19 1.67; Al 2.13 -0.68 3.80; Al 1.72 -0.74 -4.18; Al 4.40 -1.26 -0.27; Al 4.38 1.44 -0.13; Al -2.89 2.42 -2.96; Al -2.90 -3.32 -2.02; Al 4.06 -0.31 -2.66; Al 4.46 -0.31 2.22; Al 2.16 4.01 2.22; Al 1.74 4.00 -2.65; Al -0.15 -4.62 2.19; Al -4.80 1.10 1.65; Al 2.14 -3.48 3.26; Al -0.17 3.64 3.82; Al 2.14 2.12 4.35; Al -4.88 -1.66 1.19; Al 1.75 -3.51 -3.64; Al -0.57 -4.65 -2.66; Al 1.74 2.09 -4.73; Al -2.48 -2.22 4.33; Al -0.18 -0.98 5.39; Al -2.48 0.57 4.87; Al -0.59 3.59 -4.19; Al 4.06 2.45 -2.94; Al -5.11 -1.74 -1.50; Al -5.17 0.98 -1.98; Al -0.13 -5.67 -0.28; Al -0.18 5.46 1.69; Al 4.44 2.45 2.66; Al -0.62 5.34 -2.05; Al -0.58 -1.01 -5.76; Al -2.87 -2.26 -4.69; Al -2.88 0.55 -5.25; Al -0.17 -3.75 4.86; Al -4.79 -0.69 3.81; Al -0.16 1.79 5.93; Al 4.62 4.30 0.20; Al -0.57 -3.76 -5.25; Al -0.58 1.76 -6.30; Al 4.44 -2.21 4.31; Al 4.05 -2.26 -4.68; Al 4.44 0.57 4.86; Al 4.03 0.56 -5.25; Al -5.19 -0.73 -4.17; Al -4.78 -3.46 3.25; Al -2.47 -5.00 3.81; Al 2.15 -2.53 5.93; Al -2.48 3.33 5.38; Al 2.14 0.24 6.46; Al 6.90 0.00 0.22; Al -6.94 -0.03 0.18; Al 1.74 -2.55 -6.30; Al 1.72 0.22 -6.84; Al 6.45 2.61 -1.50; Al -2.89 -5.04 -4.19; Al 2.14 4.89 4.87; Al -5.19 -3.48 -3.63; Al -2.90 3.30 -5.76; Al 6.73 2.69 1.17; Al 6.34 0.84 -3.64; Al 1.73 4.88 -5.25; Al 6.75 0.85 3.23; Al -2.47 -1.29 7.00; Al -7.15 -2.92 -0.13; Al 4.44 3.33 5.39; Al 4.03 3.30 -5.76; Al -7.13 -1.88 2.67; Al -0.17 4.56 6.46; Al 2.15 3.02 7.01; Al -2.89 -1.31 -7.37; Al -4.77 -2.53 5.93; Al -2.47 -4.07 6.46; Al -4.78 0.25 6.46; Al -0.15 -2.83 7.53; Al -2.46 1.49 7.53; Al -0.17 -0.06 8.07; Al 1.72 3.01 -7.38; Al -0.59 4.54 -6.84; Al -7.51 -1.90 -2.92; Al 4.45 -1.29 6.99; Al -0.58 -2.85 -7.90; Al -0.60 -0.07 -8.43; Al -2.89 -4.09 -6.84; Al 4.03 -1.31 -7.36; Al -2.89 1.47 -7.90; Al -5.19 -2.55 -6.29; Al -5.20 0.22 -6.83; Al 4.46 1.48 7.53; Al -7.09 -0.99 5.40; Al -0.16 -5.61 7.00; Al 4.03 1.47 -7.90; Al 2.16 -1.60 8.61; Al -0.14 2.72 8.62; Al 6.34 1.76 -6.30; Al 6.76 1.78 5.93; Al 1.72 -1.61 -8.98; Al -0.59 -5.63 -7.37; Al -0.59 2.70 -8.98; Al 2.14 -4.37 8.07; Al 2.16 1.14 9.11; Al -7.50 -1.02 -5.76; Al 1.71 -4.39 -8.44; Al 1.71 1.15 -9.50; Al -2.46 -3.18 9.11; Al -4.76 -1.60 8.61; Al -2.47 -0.36 9.68; Al 8.66 2.06 -4.70; Al 4.45 4.26 8.07; Al 9.05 2.11 4.33; Al 4.02 4.25 -8.44; Al -4.76 1.14 9.11; Al -0.12 -1.89 10.18; Al -2.90 -3.16 -9.50; Al -2.90 -0.38 -10.04; Al -5.20 -1.61 -8.97; Al 6.75 -0.06 8.06; Al 6.32 -0.07 -8.44; Al -0.15 5.45 9.11; Al 4.45 -0.37 9.68; Al 2.14 3.95 9.69; Al -7.07 -2.83 7.53; Al -0.60 -1.91 -10.54; Al -2.43 2.42 10.18; Al -0.17 -4.68 9.69; Al -0.14 0.86 10.73; Al 4.01 -0.38 -10.04; Al -5.21 1.15 -9.49; Al 1.71 3.94 -10.05; Al -0.60 5.46 -9.50; Al -0.60 -4.69 -10.04; Al -0.60 0.87 -11.12; Al -2.91 2.41 -10.54; Al -7.51 -2.85 -7.90; Al 6.77 2.72 8.62; Al 6.33 2.71 -8.98; Al 4.49 2.43 10.18; Al 2.17 -3.46 10.73; Al 4.01 2.41 -10.55; Al 2.18 -0.75 11.47; Al 1.71 -3.44 -11.12; Al 1.72 -0.71 -11.70; Al -0.13 3.56 11.47; Al 2.17 2.00 11.69; Al -2.44 -2.32 11.69; Al -4.75 -3.46 10.73; Al -0.59 3.60 -11.70; Al 1.68 2.04 -12.13; Al -4.74 -0.75 11.47; Al -7.04 -1.89 10.18; Al -2.40 0.70 12.34; Al -2.93 -2.27 -12.13; Al 6.78 0.86 10.73; Al -5.21 -3.44 -11.12; Al -2.43 -5.06 11.47; Al -4.75 2.00 11.69; Al 6.32 0.87 -11.12; Al -5.20 -0.71 -11.70; Al -0.09 -3.61 12.34; Al -0.27 -0.93 12.83; Al 3.99 -2.27 -12.13; Al -2.92 0.60 -12.69; Al -2.89 -5.03 -11.70; Al -7.52 -1.91 -10.54; Al 4.52 0.70 12.34; Al -0.61 -0.95 -13.15; Al -0.61 -3.71 -12.69; Al -0.14 6.31 11.69; Al 4.00 0.61 -12.69; Al 2.21 5.02 12.34; Al -2.58 3.39 12.83; Al 1.69 4.92 -12.69; Al -2.91 3.36 -13.15; Al 4.34 3.39 12.83; Al 4.01 3.36 -13.15; Al -0.78 1.75 -14.09; Al 1.75 0.31 14.19; Al -2.97 -1.29 14.03; Al 1.52 -2.57 -14.09; Al 1.64 3.02 14.03; Al 3.95 -1.29 14.03; Al -7.19 -0.93 12.83; Al -0.55 4.62 14.19; Al 8.60 2.04 -12.13; Al -2.86 -4.01 14.19; Al -5.17 0.31 14.19; Al -0.66 -5.61 14.03; Al -7.53 -0.95 -13.15; Al -5.40 -2.57 -14.09; Al 6.13 1.75 -14.09"}, "run_times": ["relaxations with the learned potential PET-MAD, which propose the guest's sites, 3 runs (208 to 256 atoms): 370 to 507 s each on 16 vCPUs (AMD EPYC).", "r²SCAN relaxation, 24 runs (208 to 257 atoms): 44 to 214 s each on 8 vCPUs (AMD EPYC).", "r²SCAN single point, with a search for lower electronic states, in the DFT code, 11 runs (208 to 256 atoms): 17 to 28 s each on one H200.", "PBEsol stresses of the perfect crystal, for its lattice, in the DFT code (1 atoms): 4 s on 16 vCPUs (AMD EPYC).", "PBEsol single point, with a search for lower electronic states, in the DFT code, 4 runs (208 to 256 atoms): 16 to 18 s each on one H200.", "RPBE stresses of the perfect crystal, for its lattice, in the DFT code (1 atoms): 4 s on 16 vCPUs (AMD EPYC).", "RPBE single point, with a search for lower electronic states, in the DFT code, 6 runs (208 to 256 atoms): 14 to 22 s each on one H200.", "r²SCAN single point, with a search for lower electronic states, in the DFT code, 3 runs (208 atoms): 21 to 28 s each on one H100.", "PBEsol single point, with a search for lower electronic states, in the DFT code, 3 runs (208 atoms): 16 to 21 s each on one H100.", "RPBE single point, with a search for lower electronic states, in the DFT code (208 atoms): 20 s on one H100."]}